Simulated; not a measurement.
{"solid": "TiO", "about": "A crystal that was tested as a rival to conductors in their atomic layer deposition. It may be unstable, or no solid at these temperatures. It was relaxed from a database's structure, with no shaking. No other forms were searched, so this needn't be the lowest or the usual one.", "method": "Plane-wave PAW DFT, with no Hubbard U or spin–orbit coupling. rev-vdW-DF2 made the structures, and the other functionals are single points on those. Each energy had a search for lower electronic states, and is extrapolated to no smearing. optB88-vdW is close kin to rev-vdW-DF2, so their agreement shows little, and RPBE has no dispersion, which leaves layered and molecular crystals strained or unbound. Every functional's thermal terms come from rev-vdW-DF2's harmonic phonons (by phonopy), at a fixed volume, with no electronic, magnetic or configurational entropy. Melting, sublimation and other changes of phase are ignored.", "lab_check": "This sort of solid hasn't been checked against measurements here.", "formation_in_eV_an_atom": {"from": "solid Ti and O₂ as an ideal gas at 1 bar", "static_energy": {"rev-vdW-DF2": -2.758, "r²SCAN+rVV10": -2.884, "optB88-vdW": -2.823, "RPBE": -2.355}, "agreement_on_that": "The methods agree on the sign, and range over 0.53 eV an atom, or 20% of their mean.", "enthalpy_at_298_K": {"rev-vdW-DF2": -2.745, "r²SCAN+rVV10": -2.871, "optB88-vdW": -2.81, "RPBE": -2.342}, "free_energy_at_200_°C": {"rev-vdW-DF2": -2.491, "r²SCAN+rVV10": -2.617, "optB88-vdW": -2.556, "RPBE": -2.089}, "free_energy_at_300_°C": {"rev-vdW-DF2": -2.438, "r²SCAN+rVV10": -2.564, "optB88-vdW": -2.503, "RPBE": -2.036}, "free_energy_at_400_°C": {"rev-vdW-DF2": -2.386, "r²SCAN+rVV10": -2.512, "optB88-vdW": -2.451, "RPBE": -1.983}}, "in_rev-vdW-DF2": {"space_group": "P-62m (189)", "volume_in_Å³_an_atom": 10.28, "shortest_distances_in_Å": {"O–O": 2.659, "O–Ti": 1.968, "Ti–Ti": 2.857}, "structure": {"cell": {"a_Å": 4.993, "b_Å": 4.993, "c_Å": 2.857, "alpha": 90.0, "beta": 90.0, "gamma": 120.0}, "fractional_positions": "Ti 0.6667 0.3333 0.5000; Ti 0.3333 0.6667 0.5000; Ti 0.0000 0.0000 0.0000; O 0.6059 0.6059 0.0000; O 0.3941 0.0000 0.0000; O 0.0000 0.3941 0.0000"}, "phonons": {"atoms_in_the_supercell": 54, "highest_in_cm⁻¹_with_no_LO–TO_splitting": 600, "zero_point_energy_in_eV_an_atom": 0.073, "entropy_at_298_K_in_J/K_a_mole_of_formula_units": 29.5}}, "run_times": ["rev-vdW-DF2 relaxation of a crystal (6 atoms): 6 s on 16 vCPUs (AMD EPYC).", "rev-vdW-DF2 single point, with a search for lower electronic states (6 atoms): 7 s on 16 vCPUs (AMD EPYC).", "r²SCAN+rVV10 single point, with a search for lower electronic states (6 atoms): 13 s on 16 vCPUs (AMD EPYC).", "optB88-vdW single point, with a search for lower electronic states (6 atoms): 10 s on 16 vCPUs (AMD EPYC).", "RPBE single point, with a search for lower electronic states (6 atoms): 9 s on 16 vCPUs (AMD EPYC).", "rev-vdW-DF2 forces for phonopy's finite displacements, in the DFT code (54 atoms): 24 s on 16 vCPUs (AMD EPYC)."]}